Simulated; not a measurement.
{"material": "Fm-3m LaTe(100) on I4/mmm SrO₂(001)", "family": "metals on semiconductors and insulators", "design": {"substrate": "SrO2", "film": "LaTe", "fit": 1}, "method": "One abrupt interface between two stoichiometric slabs in vacuum, at 0 K, with the film strained to the substrate. Indices are on the axes of each space group's standard setting. Each crystal was relaxed beforehand in r²SCAN+rVV10 in VASP. The learned potential PET-MAD ranked its faces and endings, and with D3 chose the arrangement, and but for magnetic metals and some other magnets set the film's thinning and inner displacements and each slab's far face, which DFT holds as they are. r²SCAN+rVV10 in our DFT code (PAW, 480 eV, dipole correction) relaxed up to 6 Å on each side of the interface, and the same atoms of each slab alone, for up to three pairs of endings. The values are those of the pair with the highest work of separation less the cost of its two cuts, which is the potential's less what the bare slabs gain in DFT. Band edges are those of the unstrained bulk crystals in HSE06, plus any spin–orbit shift from r²SCAN in VASP, lined up by the atoms' potentials in each slab's middle, and followed to the interface along any field there.", "check_against_measurements": {"summary": "The barriers were compared with published measurements on 249 pairs, whatever face was measured and with a pair's two barriers related by its measured gap, and were 0.45 eV off for electrons and 0.53 for holes (root mean square), with the largest misses on wide gaps. Their differences between two substrates under one metal beat predicting none, though for electrons only narrowly without the gaps of over 5 eV, but those between two metals on one substrate didn't: they were 0.44 eV off against 0.38, though 70% of those measured at 0.2 eV or more had the right sign. The works were compared with those of 62 pairs, mostly from liquid drops on ceramics or glass and then raised by 28% (the median by which the solid metals' calculated surface energies exceed their liquids' measured surface tensions), and were 0.76 J/m² too high on average, most of all on nitrides, SiC and diamond, and their differences were worse than predicting none (1.04 against 0.54 J/m²). The dipole is unchecked. Where two metals' barriers were calculated to differ by 0.65 eV or more, the measured difference was typically a third of that, so a ranking of metals is the calculation's, and may not hold in real contacts. The 25 electron barriers that were calculated at 0.6 eV or less, with 1.5 eV or more for holes, were 0.5 eV too low on average. About a fifth of the library was added after this comparison: most of its magnets, ordered alloys and semimetals, every crystal of over 24 atoms, and those with Pr, Nd or a noble gas. Eleven electron barriers with those metals, seven of them Cr's, were then 0.77 eV off, or 0.43 without Cr on BN, which was 2.2 eV too low. Three more were stopped unfinished.", "properties": {"electron barrier": {"bar": "missed, with an error in a change of substrate of 0.63 eV, against a bar of 0.40 and 1.31 for predicting no change", "least_change_taken_as_resolved": "0.65 eV"}, "hole barrier": {"bar": "missed, with an error in a change of substrate of 0.80 eV, against a bar of 0.40 and 1.71 for predicting no change", "least_change_taken_as_resolved": "0.8 eV"}}, "failed": {"a barrier's change between two metals on one substrate": "an error of 0.44 eV, against a bar of 0.40 and 0.38 for predicting no change", "work of separation": "an error in a change of 1.04 J/m², against a bar of 0.45 and 0.54 for predicting no change"}}, "known_limit": "Against measurements of liquid metals on crystals with a gap, this method's works of separation did worse than predicting no change. They are those of ideal, clean faces, and can be many times the measured ones, above all on diamond, SiC and nitrides. Our DFT code often warns that a k-mesh, which is shifted off Γ, lacks the crystal's symmetry. For 107 bulk crystals with that warning, the HSE06 gaps were within 0.1 eV of VASP's. Its effect on the slabs is untested.", "warnings": ["Nothing tests how far the two crystals would react in time, or whether this interface could be grown. Other faces, endings or oxygen contents can give very different values."], "caution": "Some of these results are doubtful; see the notes after them.", "substrate": {"formula": "SrO2", "space_group": "I4/mmm", "lattice_lengths_A": [3.532, 3.532, 6.64], "face": "(001)", "cells_in_the_ending": 1, "outer_planes_before_relaxing": "O, Sr at 0.7 Å, O at 1.5 Å", "on_the_relaxed_bare_face": "each element's outermost atom lies at a depth of 0.0 Å for O and 0.8 Å for Sr", "hse06_gap_eV": 4.7, "r2scan_rvv10_gap_without_spin_orbit_coupling_eV": 3.46, "spin_orbit_coupling_included": true, "bare_ionisation_energy_eV": 5.97, "bare_electron_affinity_eV": 1.27}, "film": {"formula": "LaTe", "space_group": "Fm-3m", "lattice_lengths_A": [6.466, 6.466, 6.466], "face": "(100)", "cells_in_the_ending": 1, "outer_planes_before_relaxing": "LaTe, LaTe at 3.2 Å", "on_the_relaxed_bare_face": "each element's outermost atom lies at a depth of 0.0 Å for Te and 0.5 Å for La", "note": "The lattice lengths are the unstrained crystal's, and the bare levels the strained film's.", "bare_work_function_eV": 2.97}, "fit": "5 cells of LaTe(100) on 8 of SrO₂(001), with [031] along [110], in 99.8 Å² and 184 atoms; the film is strained by −2.3% and −2.3% in the plane and +0.7% along its normal", "values": {"electron_barrier_eV": 1.83, "hole_barrier_eV": 2.87, "work_of_separation_J_per_m2": 3.31, "shortest_distance_across_A": 2.11, "interface_dipole_eV": -0.13}, "standard_errors": {}, "definitions": {"electron_barrier_eV": "The substrate's conduction edge less the Fermi level.", "hole_barrier_eV": "The Fermi level less the substrate's valence edge.", "work_of_separation_J_per_m2": "The energy to part the interface into two relaxed slabs, with the film still strained.", "shortest_distance_across_A": "The shortest distance between an atom of the substrate and one of the film.", "interface_dipole_eV": "How far joining raises the film's levels against the substrate's, from where a common vacuum level puts them."}, "search": ["the learned potential PET-MAD, with D3's dispersion, relaxed 32 placings, and has a work of separation of 3.27 J/m² for this one", "SrO₂ ends, before relaxing and in one cell of its face, in O, Sr at 0.7 Å, O at 1.5 Å", "LaTe ends, before relaxing and in one cell of its face, in LaTe, LaTe at 3.2 Å"], "other_endings": [], "bonding": "shortest distance across 2.11 Å (La–O, the film's atom first); contacts within 1.17 times their covalent radii and 0.7 Å of both atoms' shortest: La–O 12.0 per nm² at 2.11–2.58 Å, Te–Sr 1.0 per nm² at 3.67 Å", "structure": {"cell_A": [[7.063, 7.063, 0.0], [-7.063, 7.063, 0.0], [0.0, 0.0, 46.08]], "symbols": "O Sr O O Sr O O Sr O O Sr O O Sr O O Sr O O Sr O O Sr O O Sr O O Sr O O Sr O O Sr O O Sr O O Sr O O Sr O O Sr O O Sr O O Sr O O Sr O O Sr O O Sr O O Sr O O Sr O O Sr O O Sr O O Sr O O Sr O O Sr O O Sr O O Sr O O Sr O O Sr O O Sr O O Sr O O Sr O O Sr O O Sr O O Sr O O Sr O O Sr O O Sr O O Sr O O Sr O O Sr O O Sr O O Sr O O Sr O O Sr O La Te La Te La Te La Te La Te La Te La Te La Te La Te La Te La Te La Te La Te La Te La Te La Te La Te La Te La Te La Te", "substrate_atoms": 144, "positions_from_the_learned_potential_A": [[-0.0, 7.06, 7.13], [-1.77, 5.29, 7.93], [-0.0, 7.06, 8.64], [-1.78, 5.3, 10.48], [3.53, 10.6, 11.23], [-1.77, 5.3, 11.97], [-3.53, 3.53, 13.79], [-1.77, 5.3, 14.54], [-3.53, 3.53, 15.29], [-1.77, 5.3, 17.11], [-3.53, 3.53, 17.86], [-1.77, 5.3, 18.61], [-3.53, 3.53, 20.43], [-1.76, 5.3, 21.06], [3.45, 10.54, 21.94], [-1.85, 5.13, 23.87], [3.47, 10.56, 24.42], [-1.78, 5.24, 25.4], [-0.0, 10.59, 7.13], [-1.77, 8.82, 7.93], [-0.0, 10.59, 8.64], [-1.78, 8.83, 10.48], [-3.54, 7.06, 11.23], [-1.77, 8.83, 11.97], [-3.53, 7.06, 13.79], [-1.77, 8.83, 14.54], [-3.53, 7.06, 15.29], [-1.77, 8.83, 17.11], [-3.53, 7.06, 17.86], [-1.77, 8.83, 18.61], [-3.53, 7.06, 20.43], [-1.75, 8.87, 21.36], [-3.53, 6.9, 21.92], [-1.76, 8.81, 24.08], [-3.48, 7.15, 24.35], [-2.83, 10.71, 26.63], [-3.54, 10.59, 7.13], [-5.3, 8.82, 7.93], [-3.53, 10.59, 8.64], [1.76, 1.77, 10.48], [7.06, 7.06, 11.23], [1.77, 1.77, 11.97], [0.0, 0.0, 13.79], [1.77, 1.77, 14.54], [0.0, 0.0, 15.29], [1.77, 1.77, 17.11], [0.0, 0.0, 17.86], [1.77, 1.77, 18.61], [0.0, 0.0, 20.43], [-5.27, 8.82, 21.24], [-0.03, 14.05, 21.93], [-5.26, 8.79, 23.73], [-6.84, 7.12, 24.39], [1.09, 3.04, 26.53], [3.53, 7.06, 7.13], [1.76, 5.29, 7.93], [3.53, 7.06, 8.64], [1.76, 5.3, 10.48], [-0.0, 3.53, 11.23], [1.77, 5.3, 11.97], [0.0, 3.53, 13.79], [1.77, 5.3, 14.54], [0.0, 3.53, 15.29], [1.77, 5.3, 17.11], [0.0, 3.53, 17.86], [1.77, 5.3, 18.61], [0.0, 3.53, 20.43], [1.78, 5.3, 21.28], [-0.11, 3.54, 21.9], [1.73, 5.35, 23.88], [0.15, 3.49, 24.23], [2.94, 6.74, 26.77], [3.53, 10.59, 7.13], [1.76, 8.82, 7.93], [3.53, 10.59, 8.64], [1.76, 8.83, 10.48], [-0.0, 7.06, 11.23], [1.77, 8.83, 11.97], [0.0, 7.06, 13.79], [1.77, 8.83, 14.54], [0.0, 7.06, 15.29], [1.77, 8.83, 17.11], [0.0, 7.06, 17.86], [1.77, 8.83, 18.61], [0.0, 7.06, 20.43], [1.74, 8.83, 20.98], [0.03, 7.11, 21.92], [1.37, 8.63, 25.17], [-0.14, 6.9, 24.26], [1.9, 9.58, 26.2], [-3.54, 7.06, 7.13], [1.76, 12.35, 7.93], [-3.53, 7.06, 8.64], [1.76, 12.37, 10.48], [-0.0, 10.6, 11.23], [-5.3, 5.3, 11.97], [0.0, 10.6, 13.79], [-5.3, 5.3, 14.54], [0.0, 10.6, 15.29], [-5.3, 5.3, 17.11], [0.0, 10.6, 17.86], [-5.3, 5.3, 18.61], [0.0, 10.6, 20.43], [1.75, 12.35, 21.01], [0.1, 10.62, 21.96], [1.74, 12.23, 25.11], [-0.45, 10.48, 25.23], [-4.4, 7.38, 26.57], [-0.0, 14.12, 7.13], [-1.77, 12.35, 7.93], [-0.0, 14.12, 8.64], [5.29, 5.3, 10.48], [3.53, 3.53, 11.23], [5.3, 5.3, 11.97], [3.53, 3.53, 13.79], [5.3, 5.3, 14.54], [3.53, 3.53, 15.29], [5.3, 5.3, 17.11], [3.53, 3.53, 17.86], [5.3, 5.3, 18.61], [3.53, 3.53, 20.43], [-1.75, 12.35, 21.09], [3.61, 3.62, 21.92], [-1.69, 12.37, 24.18], [3.36, 3.49, 24.33], [5.59, 5.87, 25.57], [-0.0, 3.52, 7.13], [5.29, 8.82, 7.93], [-0.0, 3.53, 8.64], [5.29, 8.83, 10.48], [3.53, 7.06, 11.23], [5.3, 8.83, 11.97], [3.53, 7.06, 13.79], [-1.77, 1.77, 14.54], [3.53, 7.06, 15.29], [-1.77, 1.77, 17.11], [3.53, 7.06, 17.86], [-1.77, 1.77, 18.61], [3.53, 7.06, 20.43], [-1.75, 1.76, 21.08], [3.55, 7.17, 21.94], [5.3, 8.8, 24.1], [3.5, 6.97, 24.45], [-1.75, 2.14, 25.56], [-6.33, 7.61, 38.49], [-0.68, 3.37, 38.95], [-0.68, 3.37, 35.59], [-6.33, 7.61, 35.39], [-6.35, 7.62, 32.04], [-0.7, 3.37, 32.35], [-0.79, 3.3, 27.46], [0.25, 0.48, 28.96], [-2.09, 6.19, 38.49], [-3.5, 9.02, 38.95], [-3.51, 9.02, 35.59], [-2.09, 6.19, 35.39], [-2.04, 6.15, 31.64], [-3.46, 8.95, 32.22], [-4.13, 9.23, 27.71], [-1.85, 6.37, 28.58], [-0.68, 10.43, 38.49], [4.97, 6.19, 38.95], [4.97, 6.19, 35.59], [-0.68, 10.43, 35.39], [-0.65, 10.44, 31.97], [4.97, 6.18, 32.29], [4.59, 5.61, 27.7], [-0.36, 10.44, 28.93], [3.56, 9.02, 38.49], [2.15, 11.84, 38.95], [2.14, 11.84, 35.59], [3.56, 9.02, 35.39], [3.53, 9.02, 32.13], [2.19, 11.9, 32.3], [-4.88, 5.4, 27.27], [3.63, 9.37, 29.1], [2.15, 4.78, 38.49], [0.73, 7.61, 38.95], [0.73, 7.61, 35.59], [2.15, 4.78, 35.39], [2.17, 4.74, 32.24], [0.7, 7.6, 32.32], [1.33, 7.81, 27.66], [1.77, 4.87, 29.27]], "relaxed_positions_A": [[-0.0, 7.06, 7.13], [-1.77, 5.29, 7.93], [-0.0, 7.06, 8.64], [-1.78, 5.3, 10.48], [3.53, 10.6, 11.23], [-1.77, 5.3, 11.97], [-3.53, 3.53, 13.79], [-1.77, 5.3, 14.54], [-3.53, 3.53, 15.29], [-1.77, 5.3, 17.11], [-3.53, 3.53, 17.86], [-1.77, 5.3, 18.61], [-3.53, 3.53, 20.43], [-1.76, 5.3, 21.09], [3.46, 10.58, 21.93], [-1.8, 5.17, 23.87], [3.58, 10.53, 24.44], [-1.63, 5.21, 25.37], [-0.0, 10.59, 7.13], [-1.77, 8.82, 7.93], [-0.0, 10.59, 8.64], [-1.78, 8.83, 10.48], [-3.54, 7.06, 11.23], [-1.77, 8.83, 11.97], [-3.53, 7.06, 13.79], [-1.77, 8.83, 14.54], [-3.53, 7.06, 15.29], [-1.77, 8.83, 17.11], [-3.53, 7.06, 17.86], [-1.77, 8.83, 18.61], [-3.53, 7.06, 20.43], [-1.78, 8.85, 21.39], [-3.53, 6.88, 21.91], [-1.79, 8.78, 23.93], [-3.47, 7.1, 24.33], [-2.97, 10.71, 26.61], [-3.54, 10.59, 7.13], [-5.3, 8.82, 7.93], [-3.53, 10.59, 8.64], [1.76, 1.77, 10.48], [7.06, 7.06, 11.23], [1.77, 1.77, 11.97], [0.0, 0.0, 13.79], [1.77, 1.77, 14.54], [0.0, 0.0, 15.29], [1.77, 1.77, 17.11], [0.0, 0.0, 17.86], [1.77, 1.77, 18.61], [0.0, 0.0, 20.43], [-5.29, 8.79, 21.31], [-0.02, 14.07, 21.93], [-5.25, 8.75, 23.73], [-6.7, 7.6, 25.22], [1.01, 2.85, 26.42], [3.53, 7.06, 7.13], [1.76, 5.29, 7.93], [3.53, 7.06, 8.64], [1.76, 5.3, 10.48], [-0.0, 3.53, 11.23], [1.77, 5.3, 11.97], [0.0, 3.53, 13.79], [1.77, 5.3, 14.54], [0.0, 3.53, 15.29], [1.77, 5.3, 17.11], [0.0, 3.53, 17.86], [1.77, 5.3, 18.61], [0.0, 3.53, 20.43], [1.79, 5.3, 21.3], [-0.1, 3.54, 21.89], [1.76, 5.36, 23.81], [0.16, 3.58, 24.19], [2.95, 6.85, 26.71], [3.53, 10.59, 7.13], [1.76, 8.82, 7.93], [3.53, 10.59, 8.64], [1.76, 8.83, 10.48], [-0.0, 7.06, 11.23], [1.77, 8.83, 11.97], [0.0, 7.06, 13.79], [1.77, 8.83, 14.54], [0.0, 7.06, 15.29], [1.77, 8.83, 17.11], [0.0, 7.06, 17.86], [1.77, 8.83, 18.61], [0.0, 7.06, 20.43], [1.73, 8.83, 21.06], [-0.0, 7.09, 21.9], [1.68, 8.84, 24.3], [-0.06, 7.0, 24.26], [1.09, 8.72, 25.65], [-3.54, 7.06, 7.13], [1.76, 12.35, 7.93], [-3.53, 7.06, 8.64], [1.76, 12.37, 10.48], [-0.0, 10.6, 11.23], [-5.3, 5.3, 11.97], [0.0, 10.6, 13.79], [-5.3, 5.3, 14.54], [0.0, 10.6, 15.29], [-5.3, 5.3, 17.11], [0.0, 10.6, 17.86], [-5.3, 5.3, 18.61], [0.0, 10.6, 20.43], [1.73, 12.38, 21.02], [0.09, 10.62, 21.94], [1.86, 11.98, 25.38], [-0.24, 10.59, 24.74], [-4.47, 7.38, 26.52], [-0.0, 14.12, 7.13], [-1.77, 12.35, 7.93], [-0.0, 14.12, 8.64], [5.29, 5.3, 10.48], [3.53, 3.53, 11.23], [5.3, 5.3, 11.97], [3.53, 3.53, 13.79], [5.3, 5.3, 14.54], [3.53, 3.53, 15.29], [5.3, 5.3, 17.11], [3.53, 3.53, 17.86], [5.3, 5.3, 18.61], [3.53, 3.53, 20.43], [-1.74, 12.38, 21.21], [3.58, 3.6, 21.91], [-1.85, 12.3, 23.97], [3.38, 3.46, 24.32], [5.62, 5.8, 25.29], [-0.0, 3.52, 7.13], [5.29, 8.82, 7.93], [-0.0, 3.53, 8.64], [5.29, 8.83, 10.48], [3.53, 7.06, 11.23], [5.3, 8.83, 11.97], [3.53, 7.06, 13.79], [-1.77, 1.77, 14.54], [3.53, 7.06, 15.29], [-1.77, 1.77, 17.11], [3.53, 7.06, 17.86], [-1.77, 1.77, 18.61], [3.53, 7.06, 20.43], [-1.73, 1.74, 21.14], [3.54, 7.2, 21.92], [5.43, 8.83, 24.08], [3.54, 7.0, 24.38], [-1.76, 2.08, 25.55], [-6.35, 7.79, 38.33], [-0.7, 3.55, 38.8], [-0.7, 3.55, 35.43], [-6.35, 7.79, 35.24], [-6.39, 7.79, 31.97], [-0.71, 3.55, 32.16], [-0.72, 3.46, 27.47], [0.13, 0.52, 28.88], [-2.11, 6.38, 38.33], [-3.53, 9.2, 38.8], [-3.53, 9.2, 35.43], [-2.11, 6.38, 35.24], [-2.08, 6.37, 31.8], [-3.52, 9.18, 32.03], [-4.07, 9.17, 27.76], [-1.85, 6.52, 28.64], [-0.7, 10.62, 38.33], [4.95, 6.38, 38.8], [4.95, 6.38, 35.43], [-0.7, 10.61, 35.24], [-0.68, 10.62, 31.88], [4.93, 6.37, 32.12], [4.6, 5.6, 27.53], [-0.32, 10.5, 28.79], [3.54, 9.2, 38.33], [2.12, 12.03, 38.8], [2.12, 12.03, 35.43], [3.54, 9.2, 35.24], [3.54, 9.22, 31.98], [2.14, 12.06, 32.11], [-4.84, 5.38, 27.49], [3.6, 9.62, 28.89], [2.12, 4.97, 38.33], [0.71, 7.79, 38.8], [0.71, 7.79, 35.43], [2.12, 4.96, 35.24], [2.12, 4.95, 32.14], [0.72, 7.8, 32.1], [1.32, 7.76, 27.77], [1.81, 4.84, 29.13]], "largest_force_eV_per_A": 0.119}, "notes_on_the_results": {"warnings": ["The joined cell has rearranged, moving an atom of O in SrO₂ by 2.6 Å and an atom of La in LaTe by 1.6 Å, and another search could end elsewhere.", "The crystals have begun to react or mix, and the values include that. These atoms have lost at least half of their shortest bonds to their own crystal, and are bonded to the other: 5 O of SrO₂ (from O to La)."]}, "run_times": ["structure search with the learned potential PET-MAD and D3 (184 atoms): 483 s on 16 vCPUs (AMD EPYC).", "r²SCAN+rVV10 potentials and edges of a bulk crystal in our DFT code (3 atoms): 7 s on 16 vCPUs (Intel Xeon).", "HSE06 band edges of a bulk crystal in our DFT code (3 atoms): 8 s on 16 vCPUs (Intel Xeon).", "r²SCAN+rVV10 relaxation of a slab in our DFT code, 3 runs (40 to 184 atoms): 82 to 2,167 s each on 16 vCPUs (AMD EPYC, Intel Xeon).", "r²SCAN+rVV10 single point of a slab in our DFT code (184 atoms): 492 s on 60 vCPUs (Intel Xeon).", "r²SCAN+rVV10 single point of a slab in our DFT code, 2 runs (40 to 144 atoms): 63 to 310 s each on 16 vCPUs (AMD EPYC)."]}